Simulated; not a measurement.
{"subject": "Diffusion of the Rh vacancy along the Σ5 (310)[001] symmetric tilt boundary of RhAl (CsCl type)", "series": ["Vacancies, alone or with a guest, diffusing along the Σ5 (310)[001] symmetric tilt boundary of RhAl (CsCl type), in which the moving element changes", "Diffusion of the Rh vacancy along grain boundaries of RhAl (CsCl type), in which the boundary changes"], "method": "Plane-wave PAW r²SCAN, at a cutoff of 450 eV, with no spin–orbit coupling, zero-point energy, tunnelling or entropy. The periodic cell has 156 sites and one defect, 8.9 Å from its images. Its size is fixed, as are the atoms at its second boundary, 12.7 Å away. The perfect crystal's cell has 128 sites, and meshes that are about as dense. The perfect crystal's lowest form was also relaxed in r²SCAN in a cell of 432 sites. That changes its lowest energy by -0.10 eV in r²SCAN, and the segregation energies count from there. PBEsol and RPBE take r²SCAN's change. The perfect crystal's barriers are still the smaller cell's. A learned potential proposed the defect's forms and the hops between them, some of several atoms at once, within about 4.5 Å of the boundary. An optimiser of ours then relaxed on r²SCAN's forces the forms that might be lowest, and the forms and saddles of the lowest routes, aiming at 0.03 eV/Å, on 5 k-points and with a Gaussian smearing of 0.25 eV. Those runs had no spin. Each relaxed hop was traced from end to end, in steps that move no atom by more than about 1 Å, so a short one may have no points but its ends and its top. No frequencies were calculated. Each energy is a single point on 27 k-points, with a search for lower electronic states, extrapolated from a smearing of 0.15 eV. There the program solves a few k-points and interpolates to the rest, and the search's trials take a coarser mesh. The other methods are such single points on r²SCAN's deciding structures, on 27 k-points, scaled to their own volume of RhAl: PBEsol (360 eV, lengths × 0.9977) and RPBE (360 eV, lengths × 1.0142). Lengths, charges and moments are r²SCAN's. A route is a chain of hops that carries the defect on without end, at least partly along the named direction, and its migration barrier is its highest point over that defect's lowest form. Either element could hop into the vacancy, making antisites near it (up to three in the search's starts), so the defect is any such group that lacks one Rh atom, and it travels whole. Routes that need a second vacancy are left out. The clean boundary has the crystal's composition, and a strongly bound defect may mean that a real one doesn't. Each migration barrier counts from the lowest state in its own cell, so where the boundary binds the mover it can have a higher one than the crystal and still carry more.", "known_errors": "In random cases without a gap, a second search, twice as hard and on another potential, changed the easiest direction's value by 0.03 eV on average (2% of the mean value), and by over 0.1 eV in 4 of 32, and the other direction's by 0.02 eV on average (1% of the mean value), and by over 0.1 eV in 3 of 32. In tests, mostly of metals' grain boundaries, a new search in a cell of about twice the area changed the easiest direction's value by 0.15 eV on average (8% of the mean value), and by over 0.1 eV in 7 of 12, and the other direction's by 0.13 eV on average (6% of the mean value), and by over 0.1 eV in 3 of 11. One ordered boundary or interface at 0 K isn't a real one, which is more disordered and has many routes. ", "lab_check": "Too few measurements could be compared to pass or fail our migration barriers in conducting compounds. The mean error of r²SCAN was 1.56 eV for 3 loosely measured activation energies of guests in films of TiN (205% of their size, with all of ours too high). Such measurements disagree widely, and a film may have open gaps between its grains.", "clean_boundary": {"method": "r²SCAN", "crystal": "CsCl type", "sigma": 5, "disorientation_deg": 36.87, "energy_J_m2": 1.503, "excess_volume_A": 0.47, "work_of_separation_J_m2": 3.5, "roomiest_hole_radius_A": 2.24, "roomiest_hole_radius_in_the_bulk_A": 1.67, "repeat_in_coincidence_cells": 1, "found_by": "A search of 1,000 trials on interatomic potentials, ranked by the learned PET-MAD, varied the grains' slide, the boundary's number of atoms and its repeat, at the crystal's composition. r²SCAN relaxed the lowest candidates, and this is the lowest of those that ended soundly, or the simplest that ties with it."}, "in_the_perfect_crystal": [{"defect": "the Rh vacancy", "searched": {"PET-MAD": {"starts": 131, "forms": 62, "paths": 31}, "r²SCAN": {"forms": 7, "paths": 1}}, "forms": [{"form": "A", "emptiest_Rh_site_before_it_was_emptied": {"neighbours_A": {"Al": [2.58, 2.58, 2.58, 2.58, 2.58, 2.58, 2.58, 2.58], "Rh": [2.98, 2.98, 2.98, 2.98, 2.98, 2.98]}, "next_atom_beyond_those_A": 4.21, "Voronoi_volume_A3": 13.2}, "nearest_atom_to_that_site_now_A": 2.47, "over_the_lowest_form_eV": {"r²SCAN": 0.0}}, {"form": "B", "antisites": ["Al on Rh, 4.9 Å from the empty site"], "element_of_the_empty_site": "Al", "emptiest_Al_site_before_it_was_emptied": {"neighbours_A": {"Rh": [2.58, 2.58, 2.58, 2.58, 2.58, 2.58, 2.58, 2.58], "Al": [2.98, 2.98, 2.98, 2.98, 2.98, 2.98]}, "next_atom_beyond_those_A": 4.21, "Voronoi_volume_A3": 13.2}, "nearest_atom_to_that_site_now_A": 2.58, "over_the_lowest_form_eV": {"r²SCAN": 2.99}}, {"form": "C", "antisites": ["Al on Rh, 3.0 Å from the empty site", "Rh on Al, 2.6 Å from the empty site"], "element_of_the_empty_site": "Rh", "emptiest_Rh_site_before_it_was_emptied": {"neighbours_A": {"Al": [2.58, 2.58, 2.58, 2.58, 2.58, 2.58, 2.58, 2.58], "Rh": [2.98, 2.98, 2.98, 2.98, 2.98, 2.98]}, "next_atom_beyond_those_A": 4.21, "Voronoi_volume_A3": 13.2}, "nearest_atom_to_that_site_now_A": 2.12, "over_the_lowest_form_eV": {"r²SCAN": 3.67}}, {"form": "D", "antisites": ["Al on Rh, 4.2 Å from the empty site", "Rh on Al, 2.6 Å from the empty site"], "element_of_the_empty_site": "Rh", "emptiest_Rh_site_before_it_was_emptied": {"neighbours_A": {"Al": [2.58, 2.58, 2.58, 2.58, 2.58, 2.58, 2.58, 2.58], "Rh": [2.98, 2.98, 2.98, 2.98, 2.98, 2.98]}, "next_atom_beyond_those_A": 4.21, "Voronoi_volume_A3": 13.2}, "nearest_atom_to_that_site_now_A": 2.31, "over_the_lowest_form_eV": {"r²SCAN": 4.35}}, {"form": "E", "antisites": ["Al on Rh, 4.2 Å from the empty site", "Rh on Al, 4.9 Å from the empty site"], "element_of_the_empty_site": "Rh", "emptiest_Rh_site_before_it_was_emptied": {"neighbours_A": {"Al": [2.58, 2.58, 2.58, 2.58, 2.58, 2.58, 2.58, 2.58], "Rh": [2.98, 2.98, 2.98, 2.98, 2.98, 2.98]}, "next_atom_beyond_those_A": 4.21, "Voronoi_volume_A3": 13.2}, "nearest_atom_to_that_site_now_A": 2.37, "over_the_lowest_form_eV": {"r²SCAN": 4.45}}, {"form": "F", "antisites": ["Al on Rh, 5.2 Å from the empty site", "Rh on Al, 4.9 Å from the empty site"], "element_of_the_empty_site": "Rh", "emptiest_Rh_site_before_it_was_emptied": {"neighbours_A": {"Al": [2.58, 2.58, 2.58, 2.58, 2.58, 2.58, 2.58, 2.58], "Rh": [2.98, 2.98, 2.98, 2.98, 2.98, 2.98]}, "next_atom_beyond_those_A": 4.21, "Voronoi_volume_A3": 13.2}, "nearest_atom_to_that_site_now_A": 2.44, "over_the_lowest_form_eV": {"r²SCAN": 4.61}}, {"form": "G", "antisites": ["Al on Rh, 4.2 Å from the empty site", "Rh on Al, 2.6 Å from the empty site"], "element_of_the_empty_site": "Rh", "emptiest_Rh_site_before_it_was_emptied": {"neighbours_A": {"Al": [2.58, 2.58, 2.58, 2.58, 2.58, 2.58, 2.58, 2.58], "Rh": [2.98, 2.98, 2.98, 2.98, 2.98, 2.98]}, "next_atom_beyond_those_A": 4.21, "Voronoi_volume_A3": 13.2}, "nearest_atom_to_that_site_now_A": 2.21, "over_the_lowest_form_eV": {"r²SCAN": 4.9}}], "main_hops": [{"hop": 1, "between_forms": ["A", "A"], "atoms_that_move_A": [["Rh", 3.04]], "Rh_at_the_top": {"neighbours_A": {"Al": [2.32, 2.32, 2.32, 2.32]}, "next_atom_beyond_those_A": 3.32, "Voronoi_volume_A3": 16.8, "Bader_charge_e": -1.71}, "top_over_its_two_ends_eV": {"r²SCAN": [3.64, 3.64]}, "top_over_the_lowest_form_eV": {"r²SCAN": 3.64}}], "lowest_route_in_any_direction": {"hops_in_a_repeat": 1, "repeat_A": 2.98, "highest_hop": 1, "migration_barrier_eV": {"r²SCAN": 3.64, "PBEsol": 3.57, "RPBE": 3.2}}}], "at_the_boundary": [{"defect": "the Rh vacancy", "searched": {"PET-MAD": {"starts": 788, "forms": 265, "paths": 308}, "r²SCAN": {"forms": 8, "paths": 6, "further_tops_looked_at": 6}}, "forms": [{"form": "A", "emptiest_Rh_site_before_it_was_emptied": {"height_A": 1.29, "neighbours_A": {"Al": [2.47, 2.47, 2.51, 2.51, 2.69, 2.69], "Rh": [2.59, 2.89, 2.92, 2.98, 2.98]}, "next_atom_beyond_those_A": 3.3, "Voronoi_volume_A3": 14.3}, "nearest_atom_to_that_site_now_A": 2.37, "over_the_lowest_form_eV": {"r²SCAN": 0.0}}, {"form": "B", "emptiest_Rh_site_before_it_was_emptied": {"height_A": 3.06, "neighbours_A": {"Al": [2.5, 2.5, 2.57, 2.57, 2.62, 2.62, 2.64, 2.64], "Rh": [2.92, 2.98, 2.98, 2.98, 3.02, 3.15]}, "next_atom_beyond_those_A": 4.17, "Voronoi_volume_A3": 13.3}, "nearest_atom_to_that_site_now_A": 2.31, "over_the_lowest_form_eV": {"r²SCAN": 0.36}}, {"form": "C", "emptiest_Rh_site_before_it_was_emptied": {"height_A": 2.08, "neighbours_A": {"Al": [2.53, 2.53, 2.57, 2.57, 2.61, 2.61, 2.73, 2.73], "Rh": [2.89, 2.98, 2.98, 3.02, 3.04]}, "next_atom_beyond_those_A": 4.15, "Voronoi_volume_A3": 13.9}, "nearest_atom_to_that_site_now_A": 2.49, "over_the_lowest_form_eV": {"r²SCAN": 0.48}}, {"form": "D", "emptiest_Rh_site_before_it_was_emptied": {"height_A": 4.02, "neighbours_A": {"Al": [2.55, 2.55, 2.55, 2.55, 2.6, 2.6, 2.71, 2.71], "Rh": [2.92, 2.92, 2.98, 2.98, 2.98, 2.99]}, "next_atom_beyond_those_A": 4.17, "Voronoi_volume_A3": 13.4}, "nearest_atom_to_that_site_now_A": 2.46, "over_the_lowest_form_eV": {"r²SCAN": 0.85}}, {"form": "E", "emptiest_Rh_site_before_it_was_emptied": {"height_A": 0.0, "neighbours_A": {"Al": [2.62, 2.62, 2.62, 2.62, 2.69, 2.69, 2.69, 2.69], "Rh": [2.98, 2.98, 3.15, 3.15, 3.3, 3.3]}, "next_atom_beyond_those_A": 4.16, "Voronoi_volume_A3": 15.0}, "nearest_atom_to_that_site_now_A": 2.61, "over_the_lowest_form_eV": {"r²SCAN": 0.87}}, {"form": "F", "emptiest_Rh_site_before_it_was_emptied": {"height_A": 3.06, "neighbours_A": {"Al": [2.5, 2.5, 2.57, 2.57, 2.62, 2.62, 2.64, 2.64], "Rh": [2.92, 2.98, 2.98, 2.98, 3.02, 3.15]}, "next_atom_beyond_those_A": 4.17, "Voronoi_volume_A3": 13.3}, "nearest_atom_to_that_site_now_A": 2.05, "host_atoms_well_off_their_sites": 1, "over_the_lowest_form_eV": {"r²SCAN": 1.24}}, {"form": "G", "antisites": ["Al on Rh, 3.0 Å from the empty site", "Rh on Al, 2.5 Å from the empty site"], "element_of_the_empty_site": "Rh", "emptiest_Rh_site_before_it_was_emptied": {"height_A": 3.06, "neighbours_A": {"Al": [2.5, 2.5, 2.57, 2.57, 2.62, 2.62, 2.64, 2.64], "Rh": [2.92, 2.98, 2.98, 2.98, 3.02, 3.15]}, "next_atom_beyond_those_A": 4.17, "Voronoi_volume_A3": 13.3}, "nearest_atom_to_that_site_now_A": 2.18, "over_the_lowest_form_eV": {"r²SCAN": 2.45}}], "main_hops": [{"hop": 1, "between_forms": ["A", "A"], "atoms_that_move_A": [["Rh", 2.95]], "Rh_at_the_top": {"height_A": 1.13, "neighbours_A": {"Al": [2.3, 2.31, 2.45], "Rh": [2.73, 2.73]}, "next_atom_beyond_those_A": 3.23, "Voronoi_volume_A3": 17.7}, "top_over_its_two_ends_eV": {"r²SCAN": [1.91, 1.91]}, "top_over_the_lowest_form_eV": {"r²SCAN": 1.91}}, {"hop": 2, "between_forms": ["C", "A"], "atoms_that_move_A": [["Rh", 2.89]], "Rh_at_the_top": {"height_A": 1.49, "neighbours_A": {"Al": [2.37, 2.37, 2.41, 2.41]}, "next_atom_beyond_those_A": 2.93, "Voronoi_volume_A3": 17.4}, "top_over_its_two_ends_eV": {"r²SCAN": [1.66, 2.14]}, "top_over_the_lowest_form_eV": {"r²SCAN": 2.14}}, {"hop": 3, "between_forms": ["A", "E"], "atoms_that_move_A": [["Rh", 3.35]], "Rh_at_the_top": {"height_A": 0.7, "neighbours_A": {"Al": [2.31, 2.32], "Rh": [2.54]}, "next_atom_beyond_those_A": 2.96, "Voronoi_volume_A3": 19.0}, "top_over_its_two_ends_eV": {"r²SCAN": [2.77, 1.91]}, "top_over_the_lowest_form_eV": {"r²SCAN": 2.77}}, {"hop": 4, "between_forms": ["C", "E"], "atoms_that_move_A": [["Rh", 3.97]], "Rh_at_the_top": {"height_A": 0.08, "neighbours_A": {"Al": [2.23, 2.24, 2.28, 2.28]}, "next_atom_beyond_those_A": 2.78, "Voronoi_volume_A3": 16.0}, "top_over_its_two_ends_eV": {"r²SCAN": [3.52, 3.13]}, "top_over_the_lowest_form_eV": {"r²SCAN": 4.0}}], "lowest_route_along_[001]": {"hops_in_a_repeat": 1, "repeat_A": {"[001]": 2.98, "[1-30]": 0.0}, "highest_hop": 1, "migration_barrier_eV": {"r²SCAN": 1.91, "PBEsol": 1.88, "RPBE": 1.67}}, "lowest_route_along_[1-30]": {"hops_in_a_repeat": 3, "repeat_A": {"[001]": 0.0, "[1-30]": 9.42}, "highest_hop": 4, "migration_barrier_eV": {"r²SCAN": 4.0, "PBEsol": 4.09, "RPBE": 3.68}}}], "result": {"in the perfect crystal": {"migration_barrier_eV": {"r²SCAN": 3.64, "PBEsol": 3.57, "RPBE": 3.2}}, "along [001]": {"migration_barrier_eV": {"r²SCAN": 1.91, "PBEsol": 1.88, "RPBE": 1.67}}, "along [1-30]": {"migration_barrier_eV": {"r²SCAN": 4.0, "PBEsol": 4.09, "RPBE": 3.68}}, "segregation_energy_eV_negative_if_bound": {"r²SCAN": -0.15, "PBEsol": -0.16, "RPBE": -0.15}, "easiest_top_over_the_lowest_state_in_the_perfect_crystal_eV": {"r²SCAN": 1.76, "PBEsol": 1.72, "RPBE": 1.52}, "easiest_direction_less_the_perfect_crystal_eV": {"r²SCAN": -1.72, "PBEsol": -1.69, "RPBE": -1.52}, "agreement": "The methods agree on the sign. In r²SCAN, PBEsol and RPBE the migration barrier is lower along the boundary. They span 0.20 eV, or 12% of the largest.", "with_the_segregation_energy_counted": {"about": "That difference plus the segregation energy is the change in the activation energy of the flux that this defect carries, while it's dilute and in equilibrium with the perfect crystal. A strongly bound one soon fills its sites, and then gains less. Another defect may carry more.", "easiest_direction_less_the_perfect_crystal_eV": {"r²SCAN": -1.88, "PBEsol": -1.85, "RPBE": -1.67}, "agreement": "The methods agree on the sign. In r²SCAN, PBEsol and RPBE that flux has a lower activation energy along the boundary. They span 0.21 eV, or 11% of the largest."}, "log10_rates": {"about": "The common logarithm of (kT/h) exp(−E/kT), per second, with that migration barrier as E. The prefactor is assumed, and entropies and correlation are left out, so it may be off by a few powers of ten. It's for a defect that is already there.", "at_100_C": {"easiest direction": {"r²SCAN": -12.9, "PBEsol": -12.5, "RPBE": -9.7, "spread": 3.2}, "perfect crystal": {"r²SCAN": -36.3, "PBEsol": -35.3, "RPBE": -30.3, "spread": 6.0}}, "at_400_C": {"easiest direction": {"r²SCAN": -1.2, "PBEsol": -0.9, "RPBE": 0.6, "spread": 1.8}, "perfect crystal": {"r²SCAN": -14.1, "PBEsol": -13.6, "RPBE": -10.8, "spread": 3.3}}}}, "structures": {"of": "the Rh vacancy, at the boundary, relaxed in r²SCAN", "cell_A": [[8.9356, 0.0, 0.0], [0.0, 9.419, 0.0], [0.0, 0.0, 25.4271]], "boundary_at_z_A": 12.71, "symbols": "Al Al Al Al Al Al Al Al Al Al Al Al Al Al Al Rh Rh Rh Rh Rh Rh Rh Rh Rh Al Al Al Al Al Al Al Al Al Al Al Al Al Al Al Al Al Al Al Al Al Al Al Al Al Al Al Al Al Al Al Al Al Al Al Al Al Al Al Al Al Al Al Al Al Al Al Al Al Al Al Al Al Al Al Al Al Al Al Al Al Al Al Rh Rh Rh Rh Rh Rh Rh Rh Rh Rh Rh Rh Rh Rh Rh Rh Rh Rh Rh Rh Rh Rh Rh Rh Rh Rh Rh Rh Rh Rh Rh Rh Rh Rh Rh Rh Rh Rh Rh Rh Rh Rh Rh Rh Rh Rh Rh Rh Rh Rh Rh Rh Rh Rh Rh Rh Rh Rh Rh Rh Rh Rh Rh Rh Rh Rh Rh Rh", "lowest_form_A": [[1.49, 8.92, 0.0], [1.49, 6.07, 1.3], [1.49, 3.24, 1.94], [1.49, 3.24, 23.49], [1.49, 6.07, 24.12], [4.47, 8.92, 0.0], [4.47, 6.07, 1.3], [4.47, 3.24, 1.94], [4.47, 3.24, 23.49], [4.47, 6.07, 24.12], [7.45, 8.92, 0.0], [7.45, 6.07, 1.3], [7.45, 3.24, 1.94], [7.45, 3.24, 23.49], [7.45, 6.07, 24.12], [0.0, 4.36, 0.0], [0.0, 1.32, 1.29], [0.0, 1.32, 24.13], [2.98, 4.36, 0.0], [2.98, 1.32, 1.29], [2.98, 1.32, 24.13], [5.96, 4.36, 0.0], [5.96, 1.32, 1.29], [5.96, 1.32, 24.13], [1.49, 0.45, 3.07], [1.49, 7.06, 3.98], [1.49, 4.21, 4.96], [1.49, 1.42, 5.89], [1.48, 8.0, 6.86], [1.49, 5.22, 7.78], [1.49, 2.37, 8.76], [1.43, 8.95, 9.74], [1.45, 6.22, 10.83], [1.49, 3.35, 11.41], [1.47, 0.5, 12.69], [1.51, 3.34, 14.01], [1.48, 6.18, 14.62], [1.46, 8.95, 15.71], [1.49, 2.35, 16.67], [1.49, 5.21, 17.65], [1.49, 8.0, 18.57], [1.49, 1.41, 19.54], [1.49, 4.2, 20.47], [1.49, 7.06, 21.45], [1.49, 0.45, 22.36], [4.47, 0.45, 3.07], [4.47, 7.06, 3.98], [4.47, 4.21, 4.96], [4.47, 1.42, 5.9], [4.47, 8.0, 6.86], [4.47, 5.22, 7.78], [4.47, 2.36, 8.76], [4.47, 8.97, 9.67], [4.47, 6.18, 10.77], [4.47, 3.35, 11.41], [4.47, 0.52, 12.72], [4.47, 3.35, 14.01], [4.47, 6.18, 14.64], [4.47, 8.96, 15.76], [4.47, 2.36, 16.68], [4.47, 5.22, 17.65], [4.47, 8.0, 18.57], [4.47, 1.41, 19.54], [4.47, 4.2, 20.47], [4.47, 7.06, 21.45], [4.47, 0.45, 22.36], [7.44, 0.45, 3.07], [7.44, 7.06, 3.98], [7.44, 4.21, 4.96], [7.45, 1.42, 5.89], [7.45, 8.0, 6.86], [7.45, 5.22, 7.78], [7.45, 2.37, 8.76], [7.5, 8.95, 9.74], [7.48, 6.22, 10.83], [7.44, 3.35, 11.41], [7.47, 0.5, 12.68], [7.42, 3.34, 14.01], [7.46, 6.18, 14.62], [7.48, 8.95, 15.71], [7.45, 2.35, 16.67], [7.45, 5.21, 17.65], [7.45, 8.0, 18.57], [7.45, 1.41, 19.54], [7.45, 4.2, 20.47], [7.45, 7.06, 21.45], [7.45, 0.45, 22.36], [0.0, 7.96, 2.09], [-0.0, 5.1, 3.06], [0.0, 2.35, 4.03], [-0.0, 8.94, 4.97], [-0.0, 6.11, 5.86], [-0.0, 3.31, 6.87], [-0.0, 0.48, 7.79], [-0.0, 7.08, 8.75], [-0.0, 4.36, 9.68], [-0.0, 1.45, 10.63], [0.0, 5.02, 12.72], [0.0, 8.1, 13.83], [0.0, 1.46, 14.76], [0.0, 4.3, 15.75], [0.0, 7.05, 16.69], [0.0, 0.47, 17.64], [0.0, 3.3, 18.56], [0.0, 6.11, 19.55], [0.0, 8.93, 20.46], [0.0, 2.35, 21.4], [0.0, 5.1, 22.36], [0.0, 7.96, 23.34], [2.98, 7.96, 2.08], [2.98, 5.11, 3.06], [2.98, 2.35, 4.03], [2.98, 8.94, 4.97], [2.98, 6.12, 5.87], [2.98, 3.31, 6.87], [2.97, 0.48, 7.78], [2.96, 7.07, 8.72], [2.98, 4.31, 9.66], [2.97, 1.44, 10.65], [2.96, 8.08, 11.42], [2.98, 5.08, 12.7], [2.98, 8.09, 13.98], [2.98, 1.45, 14.79], [2.98, 4.31, 15.76], [2.97, 7.06, 16.72], [2.98, 0.47, 17.65], [2.98, 3.3, 18.56], [2.98, 6.11, 19.56], [2.98, 8.93, 20.46], [2.98, 2.35, 21.4], [2.98, 5.1, 22.36], [2.98, 7.96, 23.34], [5.96, 7.96, 2.08], [5.96, 5.11, 3.06], [5.96, 2.35, 4.03], [5.96, 8.94, 4.97], [5.96, 6.12, 5.87], [5.96, 3.31, 6.87], [5.96, 0.48, 7.78], [5.97, 7.07, 8.72], [5.96, 4.31, 9.66], [5.96, 1.44, 10.65], [5.97, 8.08, 11.42], [5.96, 5.08, 12.71], [5.96, 8.09, 13.98], [5.96, 1.45, 14.78], [5.96, 4.31, 15.76], [5.96, 7.06, 16.72], [5.96, 0.47, 17.65], [5.96, 3.3, 18.56], [5.96, 6.11, 19.56], [5.96, 8.93, 20.46], [5.96, 2.35, 21.4], [5.96, 5.1, 22.36], [5.96, 7.96, 23.34]], "top_of_the_easiest_route_A": [[1.49, 8.92, 0.0], [1.49, 6.07, 1.3], [1.49, 3.24, 1.94], [1.49, 3.24, 23.49], [1.49, 6.07, 24.12], [4.47, 8.92, 0.0], [4.47, 6.07, 1.3], [4.47, 3.24, 1.94], [4.47, 3.24, 23.49], [4.47, 6.07, 24.12], [7.45, 8.92, 0.0], [7.45, 6.07, 1.3], [7.45, 3.24, 1.94], [7.45, 3.24, 23.49], [7.45, 6.07, 24.12], [0.0, 4.36, 0.0], [0.0, 1.32, 1.29], [0.0, 1.32, 24.13], [2.98, 4.36, 0.0], [2.98, 1.32, 1.29], [2.98, 1.32, 24.13], [5.96, 4.36, 0.0], [5.96, 1.32, 1.29], [5.96, 1.32, 24.13], [1.49, 0.44, 3.06], [1.49, 7.05, 3.98], [1.49, 4.19, 4.96], [1.49, 1.4, 5.88], [1.49, 7.97, 6.84], [1.49, 5.18, 7.77], [1.49, 2.33, 8.74], [1.49, 9.02, 9.5], [1.49, 5.94, 10.67], [1.49, 3.28, 11.43], [1.49, 0.74, 12.85], [1.49, 3.38, 14.04], [1.49, 6.21, 14.6], [1.49, 8.98, 15.71], [1.49, 2.39, 16.7], [1.49, 5.24, 17.65], [1.49, 8.02, 18.56], [1.49, 1.43, 19.55], [1.49, 4.22, 20.47], [1.49, 7.07, 21.45], [1.49, 0.46, 22.36], [4.47, 0.44, 3.06], [4.47, 7.05, 3.98], [4.47, 4.19, 4.96], [4.48, 1.4, 5.88], [4.47, 7.97, 6.87], [4.47, 5.19, 7.78], [4.48, 2.3, 8.77], [4.42, 8.91, 9.74], [4.42, 6.18, 10.81], [4.47, 3.3, 11.42], [4.45, 0.52, 12.74], [4.48, 3.39, 14.02], [4.46, 6.22, 14.61], [4.45, 8.99, 15.74], [4.48, 2.4, 16.7], [4.47, 5.24, 17.65], [4.47, 8.02, 18.57], [4.47, 1.43, 19.54], [4.47, 4.22, 20.48], [4.47, 7.07, 21.45], [4.47, 0.46, 22.36], [7.44, 0.44, 3.06], [7.45, 7.05, 3.98], [7.44, 4.19, 4.96], [7.43, 1.4, 5.88], [7.44, 7.96, 6.87], [7.44, 5.19, 7.78], [7.43, 2.3, 8.77], [7.49, 8.91, 9.74], [7.49, 6.18, 10.8], [7.44, 3.3, 11.42], [7.46, 0.53, 12.74], [7.44, 3.39, 14.02], [7.46, 6.22, 14.61], [7.46, 8.99, 15.74], [7.44, 2.4, 16.7], [7.45, 5.24, 17.65], [7.45, 8.02, 18.57], [7.45, 1.44, 19.54], [7.45, 4.22, 20.48], [7.45, 7.07, 21.45], [7.45, 0.46, 22.36], [-0.0, 7.96, 2.08], [-0.0, 5.1, 3.06], [-0.0, 2.34, 4.03], [-0.0, 8.92, 4.97], [0.0, 6.09, 5.88], [-0.01, 3.28, 6.86], [-0.02, 0.46, 7.75], [0.0, 7.05, 8.78], [-0.02, 4.25, 9.65], [0.0, 1.36, 10.67], [0.0, 5.05, 12.69], [0.01, 8.13, 13.88], [-0.01, 1.5, 14.82], [0.0, 4.35, 15.77], [0.0, 7.1, 16.69], [0.0, 0.5, 17.65], [0.0, 3.33, 18.57], [0.0, 6.14, 19.55], [0.0, 8.95, 20.46], [0.0, 2.37, 21.4], [0.0, 5.12, 22.36], [0.0, 7.97, 23.34], [2.98, 7.96, 2.08], [2.98, 5.1, 3.06], [2.98, 2.34, 4.03], [2.98, 8.92, 4.97], [2.98, 6.09, 5.88], [2.98, 3.28, 6.86], [3.0, 0.46, 7.75], [2.97, 7.05, 8.78], [3.0, 4.25, 9.65], [2.97, 1.36, 10.66], [1.49, 8.06, 11.58], [2.97, 5.05, 12.69], [2.97, 8.13, 13.88], [2.99, 1.5, 14.82], [2.98, 4.35, 15.77], [2.98, 7.1, 16.69], [2.98, 0.5, 17.65], [2.98, 3.33, 18.57], [2.98, 6.14, 19.55], [2.98, 8.95, 20.46], [2.98, 2.37, 21.4], [2.98, 5.12, 22.36], [2.98, 7.97, 23.34], [5.96, 7.96, 2.08], [5.96, 5.1, 3.07], [5.96, 2.34, 4.03], [5.96, 8.91, 4.97], [5.96, 6.09, 5.88], [5.96, 3.28, 6.87], [5.96, 0.44, 7.79], [5.96, 7.04, 8.74], [5.96, 4.26, 9.67], [5.96, 1.38, 10.68], [5.96, 8.02, 11.44], [5.96, 5.1, 12.68], [5.96, 8.14, 13.98], [5.96, 1.49, 14.8], [5.96, 4.35, 15.77], [5.96, 7.1, 16.72], [5.96, 0.5, 17.65], [5.96, 3.33, 18.57], [5.96, 6.14, 19.56], [5.96, 8.95, 20.46], [5.96, 2.37, 21.4], [5.96, 5.12, 22.36], [5.96, 7.97, 23.34]]}, "run_times": ["search for forms and paths on the learned potential PET-MAD (155 atoms): 6,307 s on 16 vCPUs (AMD EPYC).", "r²SCAN relaxations of forms, paths and saddles in the DFT code, 21 runs (127 to 155 atoms): 316 to 3,844 s each on 8 vCPUs (AMD EPYC, Intel Xeon).", "search for forms and paths on the learned potential PET-MAD, 7 runs (127 to 155 atoms): 6 to 1,394 s each on 8 vCPUs (AMD EPYC).", "r²SCAN single point, with a search for lower electronic states, in the DFT code, 20 runs (127 to 156 atoms): 27 to 42 s each on one H200.", "PBEsol stresses of the perfect crystal, for its lattice, in the DFT code (2 atoms): 10 s on 16 vCPUs (AMD EPYC).", "PBEsol single point, with a search for lower electronic states, in the DFT code, 6 runs (127 to 156 atoms): 15 to 25 s each on one H200.", "RPBE stresses of the perfect crystal, for its lattice, in the DFT code (2 atoms): 8 s on 16 vCPUs (AMD EPYC).", "RPBE single point, with a search for lower electronic states, in the DFT code, 6 runs (127 to 156 atoms): 17 to 25 s each on one H200.", "r²SCAN single point, with a search for lower electronic states, in the DFT code (128 atoms): 207 s on 16 vCPUs (AMD EPYC).", "PBEsol single point, with a search for lower electronic states, in the DFT code (128 atoms): 87 s on 16 vCPUs (AMD EPYC).", "RPBE single point, with a search for lower electronic states, in the DFT code (128 atoms): 80 s on 16 vCPUs (AMD EPYC).", "r²SCAN relaxation (127 atoms): 121 s on 8 vCPUs (AMD EPYC).", "r²SCAN single point, with a search for lower electronic states, in the DFT code, 3 runs (127 to 432 atoms): 35 to 129 s each on one H100.", "r²SCAN relaxation (431 atoms): 15 s on one H100."]}